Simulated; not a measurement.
{"material": "amorphous Ga₁₄As₇Te₇₉", "family": "chalcogenide glasses", "design": {"Ge": 0, "As": 7, "Sb": 0, "Si": 0, "Ga": 14, "chalcogens": {"Te": 100}}, "nominal_atomic_percent": {"Ga": 14, "As": 7, "Te": 79.0}, "method": "One small cell of this glass, which a learned potential quenched from the melt. r²SCAN-D3 in the DFT code relaxed the atoms without spin, in a cell whose volume the potential had set, and HSE06 was run on the result. A gap lies between a cell's highest filled and lowest empty levels at Γ. The gap without tail states leaves about four orbitals per hundred atoms out of each band. The formation energy is from the elements' crystals, with no correction. The quench is many orders of magnitude faster than any real melt's, and the glass has no hydrogen or pores, so a deposited film may be denser or lighter. This composition may crystallise or unmix when it is really melted. In tests r²SCAN-D3 lowered the potential's resting cells by 20 to 75 meV/atom, so the potential's structures are approximate.", "check_against_measurements": "None of these values has been checked against measurements.", "atoms_in_the_cell": {"As": 5, "Ga": 11, "Te": 62}, "shows_crystalline_order": false, "formation_energy_ev_per_atom": -0.037, "r2scan_gap_ev": 0.486, "r2scan_gap_without_tail_states_ev": 0.927, "hse06_gap_ev": 0.692, "hse06_gap_without_tail_states_ev": 1.233, "relaxation": {"converged": true, "steps": 26, "energy_change_ev": -3.177, "largest_force_left_ev_per_angstrom": 0.043}, "structure_from_the_learned_potential": {"cubic_cell_side_angstrom": 13.978, "positions_angstrom": {"As": [[1.179, 8.251, 1.331], [13.945, 1.995, 11.427], [13.021, 2.699, 13.638], [6.624, 1.48, 7.67], [2.177, 7.546, 13.087]], "Ga": [[9.281, 3.821, 8.617], [1.6, 7.933, 5.091], [8.207, 7.576, 0.051], [12.122, 6.179, 7.077], [9.262, 9.304, 6.471], [0.304, 4.026, 4.647], [7.299, 5.916, 10.372], [6.797, 11.829, 8.164], [3.259, 1.993, 6.187], [12.863, 10.431, 6.622], [5.014, 13.345, 12.575]], "Te": [[12.083, 12.582, 11.298], [8.331, 1.695, 3.675], [6.68, 2.049, 1.249], [12.544, 11.858, 1.883], [9.096, 7.578, 4.435], [0.59, 13.509, 12.225], [9.28, 9.807, 0.98], [8.997, 5.62, 1.653], [2.237, 2.46, 3.848], [4.899, 6.976, 10.611], [9.103, 3.594, 13.749], [2.243, 11.914, 3.815], [5.528, 3.25, 6.094], [13.319, 5.19, 2.502], [10.942, 1.514, 2.88], [1.064, 4.105, 0.591], [5.098, 5.447, 13.849], [11.729, 8.51, 0.774], [7.694, 3.325, 10.678], [12.542, 9.205, 12.198], [11.466, 12.627, 6.193], [1.67, 8.843, 8.832], [8.646, 13.075, 9.46], [3.489, 13.313, 6.5], [2.149, 10.04, 12.096], [10.725, 13.651, 0.8], [7.886, 5.877, 7.811], [3.384, 9.035, 6.652], [6.294, 13.325, 5.987], [5.314, 4.333, 2.4], [5.65, 8.152, 0.304], [11.719, 4.577, 9.132], [3.203, 0.121, 0.348], [9.088, 7.382, 11.58], [2.229, 10.671, 1.059], [11.546, 4.699, 12.741], [11.569, 1.243, 10.518], [0.794, 5.839, 6.559], [11.379, 8.65, 7.973], [7.159, 9.295, 7.966], [7.535, 13.711, 13.219], [6.506, 11.583, 1.972], [9.161, 1.738, 7.019], [4.392, 11.845, 9.303], [0.253, 13.72, 3.115], [5.024, 10.695, 11.923], [3.576, 4.7, 9.693], [5.556, 10.225, 4.255], [2.922, 7.139, 2.962], [10.781, 5.253, 5.03], [12.401, 2.597, 5.848], [13.87, 0.53, 7.23], [1.708, 2.473, 8.241], [13.483, 9.305, 4.372], [8.41, 11.472, 11.689], [6.23, 7.559, 3.95], [0.67, 11.378, 8.262], [9.352, 11.437, 4.926], [4.85, 13.919, 2.618], [4.281, 0.705, 10.453], [13.964, 6.817, 11.792], [3.483, 3.061, 11.935]]}}, "structure_relaxed_by_dft": {"cubic_cell_side_angstrom": 13.978, "positions_angstrom": {"As": [[1.017, 8.156, 1.108], [0.254, 2.512, 11.176], [13.217, 2.86, 13.475], [6.62, 1.363, 7.666], [2.015, 7.675, 12.846]], "Ga": [[9.311, 3.812, 8.414], [1.547, 7.653, 4.984], [8.416, 7.877, 13.765], [12.102, 5.96, 6.92], [9.204, 9.026, 6.784], [0.124, 3.755, 4.432], [7.621, 6.115, 10.272], [6.872, 11.787, 8.467], [3.204, 1.73, 6.173], [12.889, 10.188, 6.899], [4.904, 13.288, 12.811]], "Te": [[12.53, 13.107, 11.973], [7.897, 2.144, 3.955], [6.556, 2.449, 1.492], [11.776, 12.304, 2.899], [9.468, 7.883, 4.398], [1.274, 0.023, 11.469], [9.368, 10.061, 0.908], [8.855, 5.728, 1.223], [2.228, 2.301, 3.804], [5.144, 6.925, 10.758], [9.665, 2.559, 12.548], [1.871, 11.314, 3.852], [5.41, 3.07, 6.093], [13.03, 5.143, 2.488], [10.406, 2.468, 2.733], [1.008, 4.509, 0.533], [4.978, 5.531, 13.479], [11.886, 9.102, 0.349], [7.823, 3.39, 10.65], [12.757, 9.856, 11.703], [11.408, 12.303, 7.189], [1.917, 8.305, 8.696], [8.55, 13.296, 9.736], [3.636, 13.072, 6.541], [2.139, 10.286, 12.044], [11.058, 0.281, 1.129], [7.829, 5.791, 7.698], [3.486, 8.589, 6.464], [6.515, 13.036, 6.131], [4.714, 4.377, 2.186], [5.799, 8.215, 0.445], [11.768, 4.365, 9.016], [2.804, 13.858, 0.348], [9.39, 7.597, 11.407], [1.82, 10.71, 0.966], [11.446, 4.712, 12.765], [12.06, 1.313, 10.124], [0.689, 5.537, 6.361], [11.446, 8.289, 8.057], [7.067, 9.226, 8.239], [7.343, 13.732, 13.667], [6.302, 11.655, 2.329], [9.131, 1.66, 6.929], [4.308, 12.027, 9.273], [0.021, 13.582, 3.939], [4.993, 10.702, 11.961], [3.801, 4.677, 9.815], [6.328, 10.104, 4.621], [2.829, 7.16, 2.739], [10.602, 5.401, 4.861], [12.2, 1.959, 5.216], [13.753, 0.585, 7.411], [1.704, 2.455, 8.176], [13.55, 9.394, 4.461], [8.575, 11.792, 12.072], [6.816, 6.801, 2.787], [0.703, 10.788, 8.66], [9.28, 11.421, 5.517], [4.139, 13.366, 2.892], [4.312, 0.725, 10.615], [13.771, 7.185, 11.547], [3.49, 3.199, 12.177]]}}, "run_times": ["a learned potential's quench at 0.5 K/ps in LAMMPS, 4 melts to a run, 4 runs (400 atoms): 3,844 to 3,892 s each on 4 vCPUs (Intel Xeon).", "a learned potential's quench of 6 small cells in LAMMPS (78 atoms): 267 s on 4 vCPUs (AMD EPYC).", "r²SCAN-D3 relaxation, 6 runs (77 to 83 atoms): 457 to 760 s each on 16 vCPUs (AMD EPYC, Intel Xeon).", "r²SCAN-D3 single point, 6 runs (77 to 83 atoms): 12 to 41 s each on 16 vCPUs (AMD EPYC, Intel Xeon).", "HSE06 single point, 6 runs (77 to 83 atoms): 31 to 64 s each on 16 vCPUs (AMD EPYC, Intel Xeon)."]}